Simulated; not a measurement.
{"material": "P-3m1 BaMg₂Bi₂(10-11) on Pnma Mg₂SiO₄(100)", "family": "junctions of semiconductors and insulators", "design": {"substrate": "Mg2SiO4", "film": "BaMg2Bi2", "fit": 1}, "method": "One abrupt interface between two stoichiometric slabs in vacuum, at 0 K, with the film strained to the substrate. Indices are on the axes of each space group's standard setting. Each crystal was relaxed beforehand in r²SCAN+rVV10 in VASP. The learned potential PET-MAD ranked its faces and endings, and with D3 chose the arrangement, and but for magnetic metals and some other magnets set the film's thinning and inner displacements and each slab's far face, which DFT holds as they are. r²SCAN+rVV10 in our DFT code (PAW, 480 eV, dipole correction) relaxed up to 6 Å on each side of the interface, and the same atoms of each slab alone, for up to three pairs of endings. The values are those of the pair with the highest work of separation less the cost of its two cuts, which is the potential's less what the bare slabs gain in DFT. Band edges are those of the unstrained bulk crystals in HSE06, plus any spin–orbit shift, lined up by the atoms' potentials in each slab's middle, and followed to the interface along any field there. The spin–orbit shifts of BaMg₂Bi₂ are HSE06's own, on that build. They're how far the whole zone's edges move, against the mean potential, when the coupling is turned on.", "check_against_measurements": {"summary": "The valence offsets were compared with published measurements on 103 pairs, whatever face was measured, and the conduction offsets on 40, many of them derived from measured gaps. They were 0.91 and 0.93 eV off (root mean square). Half of the valence offsets were within 0.38 eV, but 19 missed by over 1 eV, and the worst by 3.9 eV. Sorted afterwards, those with a face that is said to be made neutral by a partly filled plane, or with a warning of a field, did no better than predicting no change, and those with a gap of over 6 eV were about 1.2 eV off. The work and the dipole are unchecked. About a fifth of the library was added after this comparison: most of its magnets, ordered alloys and semimetals, every crystal of over 24 atoms, and those with Pr, Nd or a noble gas.", "properties": {"valence offset": {"bar": "missed, with a mean error in a change of 0.92 eV, against a bar of 0.35 and 1.76 for predicting no change", "least_change_taken_as_resolved": "0.95 eV"}, "conduction offset": {"bar": "missed, with a mean error in a change of 0.70 eV, against a bar of 0.35 and 1.42 for predicting no change", "least_change_taken_as_resolved": "0.95 eV"}}}, "warnings": ["Only those faces of Mg₂SiO₄ that have small cells were tried, so it may have one of lower energy.", "Nothing tests how far the two crystals would react in time, or whether this interface could be grown. Other faces, endings or oxygen contents can give very different values."], "caution": "Some of these results are doubtful; see the notes after them.", "substrate": {"formula": "Mg2SiO4", "space_group": "Pnma", "lattice_lengths_A": [10.116, 5.941, 4.739], "face": "(100)", "cells_in_the_ending": 1, "outer_planes_before_relaxing": "Mg, O₂ at 0.6 Å, SiO at 1.3 Å, O at 1.7 Å", "on_the_relaxed_bare_face": "each element's outermost atom lies at a depth of 0.0 Å for Mg, 0.2 Å for O and 0.9 Å for Si", "hse06_gap_eV": 6.78, "r2scan_rvv10_gap_without_spin_orbit_coupling_eV": 5.67, "spin_orbit_coupling_included": false, "bare_ionisation_energy_eV": 6.57, "bare_electron_affinity_eV": -0.21}, "film": {"formula": "BaMg2Bi2", "space_group": "P-3m1", "lattice_lengths_A": [4.86, 4.86, 8.248], "face": "(10-11)", "cells_in_the_ending": 1, "outer_planes_before_relaxing": "Mg, BaBi at 1.0 Å, Bi at 1.3 Å, Mg at 2.2 Å", "on_the_relaxed_bare_face": "each element's outermost atom lies at a depth of 0.0 Å for Mg, 0.3 Å for Bi and 0.7 Å for Ba", "note": "The lattice lengths are the unstrained crystal's, and the bare levels the strained film's.", "hse06_gap_eV": 0.49, "r2scan_rvv10_gap_without_spin_orbit_coupling_eV": 1.05, "spin_orbit_coupling_included": true, "bare_ionisation_energy_eV": 3.04, "bare_electron_affinity_eV": 2.55}, "fit": "2 cells of BaMg₂Bi₂(10-11) on 3 of Mg₂SiO₄(100), with [1-210] along [001], in 84.5 Å² and 228 atoms; the film is strained by −2.5% and −3.8% in the plane and +1.4% along its normal", "values": {"valence_offset_eV": 4.81, "conduction_offset_eV": -1.48, "work_of_separation_J_per_m2": 0.9, "shortest_distance_across_A": 2.0, "interface_dipole_eV": 1.28, "alignment": "straddling (type I), with the lower conduction edge in BaMg₂Bi₂ and the higher valence edge in BaMg₂Bi₂"}, "standard_errors": {}, "definitions": {"valence_offset_eV": "The film's valence edge less the substrate's.", "conduction_offset_eV": "The film's conduction edge less the substrate's.", "work_of_separation_J_per_m2": "The energy to part the interface into two relaxed slabs, with the film still strained.", "shortest_distance_across_A": "The shortest distance between an atom of the substrate and one of the film.", "interface_dipole_eV": "How far joining raises the film's levels against the substrate's, from where a common vacuum level puts them."}, "search": ["the learned potential PET-MAD, with D3's dispersion, relaxed 32 placings, and has a work of separation of 0.89 J/m² for this one", "Mg₂SiO₄ ends, before relaxing and in one cell of its face, in Mg, O₂ at 0.6 Å, SiO at 1.3 Å, O at 1.7 Å", "BaMg₂Bi₂ ends, before relaxing and in one cell of its face, in Mg, BaBi at 1.0 Å, Bi at 1.3 Å, Mg at 2.2 Å"], "other_endings": [], "bonding": "shortest distance across 2.00 Å (Mg–O, the film's atom first); contacts within 1.17 times their covalent radii and 0.7 Å of both atoms' shortest: Mg–O 3.6 per nm² at 2.00–2.23 Å, Ba–O 2.4 per nm² at 2.81–2.86 Å, Bi–Mg 3.6 per nm² at 2.81–3.36 Å, Ba–Si 1.2 per nm² at 3.35 Å, Ba–Mg 2.4 per nm² at 3.73–4.02 Å", "structure": {"cell_A": [[4.739, 0.0, 0.0], [0.0, 17.822, 0.0], [0.0, 0.0, 56.0]], "symbols": "Mg O O Si O O Mg Mg O O Si O O Mg Mg O O Si O O Mg Mg O O Si O O Mg Mg O O Si O O Mg Mg O O Si O O Mg Mg O O Si O O Mg Mg O O Si O O Mg Mg O O Si O O Mg Mg O O Si O O Mg Mg O O Si O O Mg Mg O O Si O O Mg Mg O O Si O O Mg Mg O O Si O O Mg Mg O O Si O O Mg Mg O O Si O O Mg Mg O O Si O O Mg Mg O O Si O O Mg Mg O O Si O O Mg Mg O O Si O O Mg Mg O O Si O O Mg Mg O O Si O O Mg Mg O O Si O O Mg Mg O O Si O O Mg Mg Bi Ba Bi Mg Mg Bi Ba Bi Mg Mg Bi Ba Bi Mg Mg Bi Ba Bi Mg Mg Bi Ba Bi Mg Mg Bi Ba Bi Mg Mg Bi Ba Bi Mg Mg Bi Ba Bi Mg Mg Bi Ba Bi Mg Mg Bi Ba Bi Mg Mg Bi Ba Bi Mg Mg Bi Ba Bi Mg", "substrate_atoms": 168, "positions_from_the_learned_potential_A": [[2.18, 4.46, 7.16], [1.32, 0.15, 7.37], [1.33, 2.82, 7.37], [1.98, 1.49, 8.05], [3.56, 1.49, 8.21], [3.47, 4.46, 8.55], [4.7, 2.93, 9.03], [4.7, 0.05, 9.04], [1.27, 1.49, 9.57], [1.12, 4.46, 9.95], [2.72, 4.46, 10.06], [3.43, 5.75, 10.74], [3.43, 3.16, 10.74], [2.39, 1.49, 11.29], [0.05, 4.46, 11.86], [1.06, 0.19, 12.46], [1.06, 2.78, 12.46], [0.35, 1.49, 13.16], [3.47, 1.49, 13.19], [3.69, 4.46, 13.57], [2.37, 2.97, 14.12], [2.37, 0.0, 14.12], [1.05, 1.49, 14.66], [1.27, 4.46, 15.04], [4.39, 4.46, 15.07], [3.68, 5.75, 15.77], [3.68, 3.16, 15.77], [4.7, 1.49, 16.38], [2.33, 4.46, 16.91], [1.31, 0.19, 17.52], [1.31, 2.78, 17.52], [2.02, 1.49, 18.22], [3.64, 1.49, 18.25], [3.42, 4.46, 18.62], [0.0, 2.97, 19.17], [0.0, 0.0, 19.17], [1.32, 1.49, 19.72], [1.1, 4.46, 20.1], [2.72, 4.46, 20.12], [3.43, 5.75, 20.83], [3.43, 3.16, 20.83], [2.41, 1.47, 21.43], [0.02, 4.45, 21.97], [1.06, 0.2, 22.57], [1.04, 2.78, 22.58], [0.33, 1.48, 23.27], [3.46, 1.48, 23.33], [3.66, 4.38, 23.71], [2.33, 2.96, 24.22], [2.36, 17.81, 24.3], [1.04, 1.49, 24.78], [1.2, 4.37, 25.28], [4.32, 4.43, 25.23], [3.62, 5.79, 25.77], [3.59, 3.11, 25.94], [4.65, 1.49, 26.42], [2.18, 10.4, 7.16], [1.32, 6.09, 7.37], [1.33, 8.76, 7.37], [1.98, 7.43, 8.05], [3.56, 7.43, 8.21], [3.47, 10.4, 8.55], [4.7, 8.87, 9.03], [4.7, 5.99, 9.04], [1.27, 7.43, 9.57], [1.12, 10.4, 9.95], [2.72, 10.4, 10.06], [3.43, 11.69, 10.74], [3.43, 9.1, 10.74], [2.39, 7.43, 11.29], [0.05, 10.4, 11.86], [1.06, 6.13, 12.46], [1.06, 8.72, 12.46], [0.35, 7.43, 13.16], [3.47, 7.43, 13.19], [3.69, 10.4, 13.57], [2.37, 8.91, 14.12], [2.37, 5.94, 14.12], [1.05, 7.43, 14.66], [1.27, 10.4, 15.04], [4.39, 10.4, 15.07], [3.68, 11.69, 15.77], [3.68, 9.1, 15.77], [4.7, 7.43, 16.38], [2.33, 10.4, 16.91], [1.31, 6.13, 17.52], [1.31, 8.72, 17.52], [2.02, 7.43, 18.22], [3.64, 7.43, 18.25], [3.42, 10.4, 18.62], [0.0, 8.91, 19.17], [0.0, 5.94, 19.17], [1.32, 7.43, 19.72], [1.1, 10.4, 20.1], [2.72, 10.4, 20.12], [3.43, 11.69, 20.83], [3.43, 9.1, 20.83], [2.41, 7.44, 21.44], [0.04, 10.39, 22.0], [1.04, 6.1, 22.63], [1.06, 8.7, 22.61], [0.34, 7.42, 23.31], [3.46, 7.42, 23.33], [3.69, 10.44, 23.76], [2.36, 8.94, 24.32], [2.33, 5.9, 24.24], [1.06, 7.4, 24.82], [1.26, 10.42, 25.11], [4.41, 10.39, 25.27], [3.83, 11.76, 26.02], [3.73, 9.05, 25.88], [4.51, 7.38, 26.33], [2.18, 16.34, 7.16], [1.32, 12.03, 7.37], [1.33, 14.7, 7.37], [1.98, 13.37, 8.05], [3.56, 13.37, 8.21], [3.47, 16.34, 8.55], [4.7, 14.81, 9.03], [4.7, 11.93, 9.04], [1.27, 13.37, 9.57], [1.12, 16.34, 9.95], [2.72, 16.34, 10.06], [3.43, 17.63, 10.74], [3.43, 15.04, 10.74], [2.39, 13.37, 11.29], [0.05, 16.34, 11.86], [1.06, 12.07, 12.46], [1.06, 14.67, 12.46], [0.35, 13.37, 13.16], [3.47, 13.37, 13.19], [3.69, 16.34, 13.57], [2.37, 14.85, 14.12], [2.37, 11.88, 14.12], [1.05, 13.37, 14.66], [1.27, 16.34, 15.04], [4.39, 16.34, 15.07], [3.68, 17.64, 15.77], [3.68, 15.04, 15.77], [4.7, 13.37, 16.38], [2.33, 16.34, 16.91], [1.31, 12.07, 17.52], [1.31, 14.67, 17.52], [2.02, 13.37, 18.22], [3.64, 13.37, 18.25], [3.42, 16.34, 18.62], [0.0, 14.85, 19.17], [0.0, 11.88, 19.17], [1.32, 13.37, 19.72], [1.1, 16.34, 20.1], [2.72, 16.34, 20.12], [3.43, 17.64, 20.83], [3.43, 15.04, 20.83], [2.43, 13.37, 21.41], [0.05, 16.35, 21.97], [1.08, 12.07, 22.52], [1.08, 14.67, 22.52], [0.39, 13.37, 23.2], [3.52, 13.37, 23.31], [3.69, 16.37, 23.7], [2.41, 14.89, 24.22], [2.37, 11.85, 24.22], [1.15, 13.38, 24.67], [1.29, 16.33, 25.07], [4.44, 16.36, 25.17], [3.79, 17.65, 25.94], [3.8, 15.04, 25.89], [0.1, 13.47, 26.23], [1.66, 11.68, 48.84], [4.03, 10.22, 48.48], [1.66, 7.73, 48.13], [1.66, 14.22, 47.79], [4.03, 12.8, 46.9], [4.03, 9.8, 45.49], [1.66, 8.34, 44.6], [1.65, 14.76, 44.27], [4.03, 12.29, 43.98], [1.66, 10.85, 43.13], [1.65, 7.92, 41.61], [1.65, 15.39, 40.75], [4.02, 12.92, 40.47], [1.66, 10.45, 40.18], [4.03, 9.01, 39.33], [1.65, 14.99, 37.81], [4.02, 13.55, 36.95], [1.65, 11.08, 36.67], [4.03, 8.61, 36.38], [4.03, 16.08, 35.53], [4.02, 13.15, 34.01], [1.65, 11.71, 33.15], [4.07, 9.23, 32.98], [3.94, 15.66, 32.46], [1.55, 14.21, 31.66], [1.68, 11.14, 30.34], [4.18, 9.66, 29.57], [3.7, 16.25, 28.44], [1.36, 13.6, 28.75], [3.52, 11.81, 28.01], [4.03, 2.77, 48.84], [1.66, 1.31, 48.48], [4.03, 16.64, 48.13], [4.03, 5.31, 47.79], [1.66, 3.89, 46.9], [1.66, 0.89, 45.49], [4.03, 17.26, 44.6], [4.02, 5.85, 44.27], [1.66, 3.38, 43.98], [4.03, 1.94, 43.13], [4.02, 16.84, 41.61], [4.02, 6.48, 40.75], [1.65, 4.01, 40.47], [4.03, 1.54, 40.18], [1.66, 0.09, 39.33], [4.02, 6.08, 37.81], [1.65, 4.64, 36.95], [4.02, 2.17, 36.67], [1.66, 17.52, 36.38], [1.66, 7.16, 35.53], [1.65, 4.24, 34.01], [4.02, 2.8, 33.15], [1.61, 0.33, 32.61], [1.75, 6.75, 32.68], [4.16, 5.32, 31.74], [3.96, 2.46, 30.04], [1.51, 1.17, 28.87], [1.9, 7.35, 29.4], [4.39, 5.06, 28.79], [2.14, 3.87, 27.35]], "relaxed_positions_A": [[2.18, 4.46, 7.16], [1.32, 0.15, 7.37], [1.33, 2.82, 7.37], [1.98, 1.49, 8.05], [3.56, 1.49, 8.21], [3.47, 4.46, 8.55], [4.7, 2.93, 9.03], [4.7, 0.05, 9.04], [1.27, 1.49, 9.57], [1.12, 4.46, 9.95], [2.72, 4.46, 10.06], [3.43, 5.75, 10.74], [3.43, 3.16, 10.74], [2.39, 1.49, 11.29], [0.05, 4.46, 11.86], [1.06, 0.19, 12.46], [1.06, 2.78, 12.46], [0.35, 1.49, 13.16], [3.47, 1.49, 13.19], [3.69, 4.46, 13.57], [2.37, 2.97, 14.12], [2.37, 0.0, 14.12], [1.05, 1.49, 14.66], [1.27, 4.46, 15.04], [4.39, 4.46, 15.07], [3.68, 5.75, 15.77], [3.68, 3.16, 15.77], [4.7, 1.49, 16.38], [2.33, 4.46, 16.91], [1.31, 0.19, 17.52], [1.31, 2.78, 17.52], [2.02, 1.49, 18.22], [3.64, 1.49, 18.25], [3.42, 4.46, 18.62], [0.0, 2.97, 19.17], [0.0, 0.0, 19.17], [1.32, 1.49, 19.72], [1.1, 4.46, 20.1], [2.72, 4.46, 20.12], [3.43, 5.75, 20.83], [3.43, 3.16, 20.83], [2.41, 1.47, 21.44], [0.02, 4.45, 21.98], [1.06, 0.2, 22.58], [1.05, 2.79, 22.59], [0.34, 1.48, 23.28], [3.46, 1.48, 23.33], [3.66, 4.39, 23.72], [2.33, 2.96, 24.21], [2.36, 17.81, 24.31], [1.04, 1.5, 24.79], [1.19, 4.37, 25.3], [4.31, 4.43, 25.24], [3.6, 5.78, 25.8], [3.58, 3.12, 25.94], [4.66, 1.49, 26.44], [2.18, 10.4, 7.16], [1.32, 6.09, 7.37], [1.33, 8.76, 7.37], [1.98, 7.43, 8.05], [3.56, 7.43, 8.21], [3.47, 10.4, 8.55], [4.7, 8.87, 9.03], [4.7, 5.99, 9.04], [1.27, 7.43, 9.57], [1.12, 10.4, 9.95], [2.72, 10.4, 10.06], [3.43, 11.69, 10.74], [3.43, 9.1, 10.74], [2.39, 7.43, 11.29], [0.05, 10.4, 11.86], [1.06, 6.13, 12.46], [1.06, 8.72, 12.46], [0.35, 7.43, 13.16], [3.47, 7.43, 13.19], [3.69, 10.4, 13.57], [2.37, 8.91, 14.12], [2.37, 5.94, 14.12], [1.05, 7.43, 14.66], [1.27, 10.4, 15.04], [4.39, 10.4, 15.07], [3.68, 11.69, 15.77], [3.68, 9.1, 15.77], [4.7, 7.43, 16.38], [2.33, 10.4, 16.91], [1.31, 6.13, 17.52], [1.31, 8.72, 17.52], [2.02, 7.43, 18.22], [3.64, 7.43, 18.25], [3.42, 10.4, 18.62], [0.0, 8.91, 19.17], [0.0, 5.94, 19.17], [1.32, 7.43, 19.72], [1.1, 10.4, 20.1], [2.72, 10.4, 20.12], [3.43, 11.69, 20.83], [3.43, 9.1, 20.83], [2.41, 7.44, 21.45], [0.03, 10.39, 22.01], [1.04, 6.1, 22.63], [1.05, 8.7, 22.61], [0.33, 7.42, 23.32], [3.46, 7.42, 23.33], [3.67, 10.44, 23.76], [2.35, 8.94, 24.31], [2.33, 5.91, 24.24], [1.05, 7.39, 24.83], [1.25, 10.42, 25.11], [4.4, 10.38, 25.26], [3.81, 11.75, 26.01], [3.72, 9.04, 25.87], [4.51, 7.38, 26.38], [2.18, 16.34, 7.16], [1.32, 12.03, 7.37], [1.33, 14.7, 7.37], [1.98, 13.37, 8.05], [3.56, 13.37, 8.21], [3.47, 16.34, 8.55], [4.7, 14.81, 9.03], [4.7, 11.93, 9.04], [1.27, 13.37, 9.57], [1.12, 16.34, 9.95], [2.72, 16.34, 10.06], [3.43, 17.63, 10.74], [3.43, 15.04, 10.74], [2.39, 13.37, 11.29], [0.05, 16.34, 11.86], [1.06, 12.07, 12.46], [1.06, 14.67, 12.46], [0.35, 13.37, 13.16], [3.47, 13.37, 13.19], [3.69, 16.34, 13.57], [2.37, 14.85, 14.12], [2.37, 11.88, 14.12], [1.05, 13.37, 14.66], [1.27, 16.34, 15.04], [4.39, 16.34, 15.07], [3.68, 17.64, 15.77], [3.68, 15.04, 15.77], [4.7, 13.37, 16.38], [2.33, 16.34, 16.91], [1.31, 12.07, 17.52], [1.31, 14.67, 17.52], [2.02, 13.37, 18.22], [3.64, 13.37, 18.25], [3.42, 16.34, 18.62], [0.0, 14.85, 19.17], [0.0, 11.88, 19.17], [1.32, 13.37, 19.72], [1.1, 16.34, 20.1], [2.72, 16.34, 20.12], [3.43, 17.64, 20.83], [3.43, 15.04, 20.83], [2.43, 13.37, 21.42], [0.04, 16.35, 21.98], [1.08, 12.07, 22.53], [1.08, 14.67, 22.52], [0.39, 13.37, 23.21], [3.52, 13.37, 23.32], [3.68, 16.38, 23.7], [2.4, 14.89, 24.23], [2.37, 11.86, 24.23], [1.15, 13.38, 24.69], [1.28, 16.33, 25.07], [4.43, 16.36, 25.18], [3.79, 17.65, 25.95], [3.8, 15.04, 25.9], [0.09, 13.46, 26.25], [1.66, 11.69, 48.85], [4.03, 10.23, 48.48], [1.66, 7.74, 48.13], [1.66, 14.23, 47.79], [4.03, 12.81, 46.9], [4.03, 9.81, 45.5], [1.65, 8.35, 44.6], [1.65, 14.77, 44.27], [4.02, 12.3, 43.99], [1.66, 10.85, 43.13], [1.65, 7.93, 41.61], [1.65, 15.4, 40.76], [4.02, 12.93, 40.47], [1.65, 10.46, 40.19], [4.03, 9.01, 39.33], [1.65, 15.0, 37.81], [4.02, 13.56, 36.96], [1.65, 11.09, 36.67], [4.02, 8.62, 36.39], [4.03, 16.08, 35.53], [4.02, 13.16, 34.01], [1.65, 11.72, 33.16], [4.07, 9.25, 32.99], [3.95, 15.67, 32.46], [1.56, 14.22, 31.66], [1.68, 11.13, 30.35], [4.18, 9.64, 29.52], [3.66, 16.24, 28.43], [1.34, 13.58, 28.77], [3.45, 11.79, 27.97], [4.03, 2.78, 48.85], [1.66, 1.32, 48.48], [4.03, 16.65, 48.13], [4.03, 5.32, 47.79], [1.66, 3.9, 46.9], [1.66, 0.9, 45.5], [4.02, 17.26, 44.6], [4.02, 5.86, 44.27], [1.65, 3.39, 43.99], [4.03, 1.94, 43.13], [4.02, 16.84, 41.61], [4.02, 6.49, 40.76], [1.65, 4.02, 40.47], [4.02, 1.55, 40.19], [1.66, 0.1, 39.33], [4.02, 6.09, 37.81], [1.65, 4.65, 36.96], [4.02, 2.18, 36.67], [1.65, 17.53, 36.39], [1.66, 7.17, 35.53], [1.65, 4.25, 34.01], [4.02, 2.81, 33.16], [1.61, 0.33, 32.66], [1.75, 6.77, 32.7], [4.16, 5.34, 31.76], [3.93, 2.46, 30.06], [1.5, 1.16, 28.9], [1.9, 7.33, 29.44], [4.39, 5.04, 28.8], [2.16, 3.97, 27.26]], "largest_force_eV_per_A": 0.025}, "notes_on_the_results": {"warnings": ["In the slab of BaMg₂Bi₂, the elements' potentials have shifted from the bulk's by amounts that differ by 0.30 eV, and their mean places its edges.", "The comparison with measurements had no search of the whole zone, and took every spin–orbit shift from r²SCAN, so it doesn't test how the edges of BaMg₂Bi₂ are found here."]}, "run_times": ["structure search with the learned potential PET-MAD and D3 (228 atoms): 617 s on 16 vCPUs (AMD EPYC).", "r²SCAN+rVV10 potentials and edges of a bulk crystal in our DFT code, 2 runs (5 to 28 atoms): 4 to 7 s each on 16 vCPUs (AMD EPYC, Intel Xeon).", "HSE06 band edges of a bulk crystal in our DFT code, 2 runs (5 to 28 atoms): 9 to 14 s each on 16 vCPUs (AMD EPYC, Intel Xeon).", "r²SCAN+rVV10 relaxation of a slab in our DFT code, 3 runs (60 to 228 atoms): 95 to 944 s each on 16 vCPUs (AMD EPYC, Intel Xeon).", "r²SCAN+rVV10 single point of a slab in our DFT code, 3 runs (60 to 228 atoms): 39 to 475 s each on 16 vCPUs (AMD EPYC).", "HSE06 band edges of Mg₂SiO₄, at listed points and over the zone, in our DFT code (28 atoms): 22 s on 16 vCPUs (Intel Xeon).", "HSE06 band edges of BaMg₂Bi₂, at listed points and over the zone, in our DFT code (5 atoms): 14 s on 16 vCPUs (Intel Xeon).", "HSE06 band edges of BaMg₂Bi₂ over the zone, without and with spin–orbit coupling, each started from r²SCAN, in our DFT code (5 atoms): 392 s on 16 vCPUs (Intel Xeon)."]}